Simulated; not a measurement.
{"formula": "Fr2NbBr5Cl", "space_group": "I4mm", "property": "magnetic ground state among collinear orders", "method": {"name": "r²SCAN+rVV10", "program": "dft", "known_error": "On insulators without a U in our tests, it told rightly whether a magnet has a net moment or is an antiferromagnet in 124 of 135, missed measured ordered moments by 0.4 μB on average, and gave an order to 9 of 22 that really have none."}, "notes": ["The moments are spins alone, and a site's is that within a sphere whose radius is about 0.4 of its atom's shortest bond. That holds only a third to three quarters of a 4d or 5d ion's spin.", "The values with spin–orbit coupling rest on a further run, with no atom moved and the spins started along c. All the others leave it out.", "Nearly all the compounds of Fr from which the hull is built are copies of like elements' compounds, so a missing competing phase is likelier than usual.", "Without a U, the gap in r²SCAN+rVV10 of a compound with moments on an open d shell can be several times too narrow."], "caution": "Some of these results are doubtful; see the notes after them.", "structure": {"cell": {"a": 7.738, "c": 10.433}, "sites": [["Fr", "4b", 0, 0.5, 0], ["Nb", "2a", 0, 0, 0.2483], ["Br", "2a", 0, 0, 0.4934], ["Br", "8c", 0.2383, 0.2383, 0.25], ["Cl", "2a", 0, 0, 0.02]], "relaxed_in": "r²SCAN+rVV10", "starting_structure": "a guess, made by putting other elements into another crystal's structure, with its cell estimated from like compounds, by learned potentials and a fit to DFT's volumes"}, "values": {"magnetic_order": "antiferromagnetic", "kind_of_order_is_decided_in_this_method": true, "net_moment_μB_per_formula_unit": 0.0, "site_moments_μB": {"Nb": [0.62, -0.62]}, "with_spin_orbit": {"sizes_of_spin_moments_μB": {"Nb": 0.62}}, "without_it_on_the_same_k_points": {"sizes_of_spin_moments_μB": {"Nb": 0.62}}, "list_of_orders": [{"order": "the ground state's order (spins opposed in half of the Nb–Nb pairs at 7.56 Å)", "energy_meV_per_magnetic_atom": -3.5}, {"order": "parallel spins", "energy_meV_per_magnetic_atom": 0}, {"order": "spins opposed in all of the Nb–Nb pairs at 7.56 Å", "energy_meV_per_magnetic_atom": 0.2}, {"order": "no moments", "energy_meV_per_magnetic_atom": 375}]}, "ground_state": {"method": "r²SCAN+rVV10", "program": "dft", "energy_above_hull_meV_per_atom": 1}, "notes_on_the_results": {"notes": ["By their coarse meshes of k-points, the list's energies can be several meV off.", "Spins are opposed in half of the Nb–Nb pairs at 7.56 Å and in all at 7.74 Å. The spins form alternating (110) layers, 5.5 Å apart. With its spins parallel, the net moment is 1.00 μB per formula unit, which counts the spin outside the spheres too.", "This is the lowest state found from four collinear starts. The list's distances and energies, per Nb, are from rougher runs with fewer k-points, on the structure relaxed from parallel spins. With the full k-points, and relaxed only where that promised a gain, this state lies 3.5 meV per Nb below parallel spins. Relaxing this order promised next to no gain, so its structure is the one to which the parallel start relaxed. In the list, the state at +375 is a metal."]}}